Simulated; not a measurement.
{"material": "amorphous Si₄₂Al₂₉Ta₂₉ oxynitride with 29% N", "family": "silicate, aluminate and oxynitride glasses", "design": {"Al": 29, "Mg": 0, "Sr": 0, "La": 0, "Y": 0, "Sc": 0, "Ta": 29, "Ti": 0, "nitrogen": 29}, "nominal_atomic_percent": {"Si": 15.29, "Al": 10.56, "Ta": 10.56, "O": 45.15, "N": 18.44}, "method": "One small cell of this glass, which a learned potential quenched from the melt. r²SCAN in the DFT code relaxed the atoms without spin, in a cell whose volume the potential had set, and HSE06 was run on the result. A gap lies between a cell's highest filled and lowest empty levels at Γ, so tail and defect states count. The formation energy is from the elements' crystals and O₂ and N₂ molecules, with no correction. The quench is many orders of magnitude faster than any real melt's, and the glass has no hydrogen or pores, so a deposited film may be denser or lighter. This composition may crystallise, unmix or lose nitrogen when it is really melted.", "check_against_measurements": "None of these values has been checked against measurements.", "atoms_in_the_cell": {"Al": 8, "N": 15, "O": 36, "Si": 12, "Ta": 9}, "shows_crystalline_order": false, "formation_energy_ev_per_atom": -2.353, "r2scan_gap_ev": 2.799, "hse06_gap_ev": 3.645, "relaxation": {"converged": true, "steps": 7, "energy_change_ev": -0.274, "largest_force_left_ev_per_angstrom": 0.058}, "structure_from_the_learned_potential": {"cubic_cell_side_angstrom": 10.256, "positions_angstrom": {"Al": [[1.774, 5.724, 2.408], [5.337, 1.937, 6.784], [2.522, 2.954, 2.735], [5.417, 3.54, 3.921], [4.474, 9.23, 5.678], [8.126, 4.266, 2.116], [3.046, 7.392, 0.074], [5.629, 0.561, 3.178]], "N": [[1.948, 9.639, 1.99], [9.444, 8.081, 2.107], [2.419, 0.737, 9.529], [9.441, 2.854, 8.383], [0.914, 6.317, 7.816], [0.314, 9.72, 4.755], [5.629, 0.15, 6.553], [2.092, 3.792, 8.381], [10.139, 0.58, 0.204], [0.216, 8.982, 7.611], [1.587, 8.47, 9.815], [0.339, 4.482, 5.871], [3.058, 9.236, 6.747], [1.306, 1.347, 6.556], [2.248, 1.447, 3.769]], "O": [[7.532, 0.624, 9.082], [6.914, 9.66, 2.969], [6.375, 4.27, 2.448], [9.414, 7.291, 9.657], [4.456, 8.388, 0.058], [8.272, 9.347, 6.286], [3.219, 6.188, 9.122], [7.0, 2.546, 6.903], [4.629, 3.224, 5.735], [7.214, 3.537, 9.692], [6.362, 8.178, 8.418], [2.212, 2.824, 1.036], [5.77, 6.141, 0.009], [4.418, 2.141, 8.263], [8.236, 5.91, 1.405], [10.146, 2.261, 4.525], [3.351, 5.411, 6.616], [4.208, 9.805, 3.971], [0.635, 5.949, 1.131], [8.57, 5.489, 7.295], [8.946, 4.456, 3.634], [6.098, 1.981, 3.959], [7.04, 8.272, 0.636], [5.839, 4.9, 7.512], [4.515, 3.726, 0.234], [7.517, 7.082, 4.212], [9.824, 7.24, 5.658], [1.619, 7.053, 3.535], [3.248, 6.15, 1.485], [8.745, 2.824, 1.343], [5.172, 7.68, 5.368], [1.327, 4.219, 3.311], [4.317, 0.946, 1.996], [3.95, 3.985, 2.976], [5.541, 5.219, 4.877], [5.611, 6.846, 2.725]], "Si": [[0.46, 7.717, 8.758], [9.533, 6.757, 0.931], [9.992, 5.916, 6.611], [0.997, 1.093, 4.868], [10.253, 3.88, 4.297], [9.799, 8.833, 6.063], [5.862, 7.745, 9.923], [1.386, 10.063, 0.335], [3.134, 0.288, 2.9], [4.783, 4.759, 6.325], [5.929, 6.748, 4.351], [2.41, 5.471, 7.986]], "Ta": [[1.896, 10.084, 7.772], [0.682, 3.064, 7.26], [7.454, 7.982, 2.452], [4.953, 5.105, 1.374], [8.826, 1.814, 10.015], [7.542, 3.969, 7.969], [7.015, 9.769, 7.628], [0.726, 8.6, 3.152], [3.164, 2.602, 9.611]]}}, "structure_relaxed_by_dft": {"cubic_cell_side_angstrom": 10.256, "positions_angstrom": {"Al": [[1.805, 5.709, 2.405], [5.397, 1.965, 6.798], [2.508, 2.943, 2.732], [5.376, 3.546, 3.929], [4.47, 9.219, 5.728], [8.104, 4.224, 2.093], [3.039, 7.392, 0.027], [5.627, 0.56, 3.222]], "N": [[1.942, 9.623, 2.0], [9.46, 8.068, 2.116], [2.491, 0.737, 9.537], [9.451, 2.875, 8.39], [0.901, 6.316, 7.822], [0.344, 9.694, 4.745], [5.638, 0.154, 6.575], [2.076, 3.769, 8.352], [10.174, 0.591, 0.131], [0.149, 8.972, 7.616], [1.602, 8.494, 9.755], [0.298, 4.473, 5.872], [3.021, 9.205, 6.76], [1.294, 1.307, 6.58], [2.27, 1.434, 3.78]], "O": [[7.567, 0.618, 8.973], [6.928, 9.659, 3.081], [6.351, 4.253, 2.454], [9.408, 7.285, 9.683], [4.427, 8.412, 0.024], [8.245, 9.302, 6.188], [3.228, 6.161, 9.104], [7.046, 2.612, 6.877], [4.618, 3.234, 5.745], [7.236, 3.565, 9.648], [6.381, 8.163, 8.447], [2.256, 2.822, 1.031], [5.761, 6.174, 0.034], [4.487, 2.215, 8.278], [8.248, 5.886, 1.416], [10.159, 2.258, 4.574], [3.317, 5.429, 6.591], [4.204, 9.792, 4.012], [0.661, 5.943, 1.128], [8.574, 5.57, 7.302], [8.918, 4.414, 3.626], [6.065, 1.989, 3.991], [6.964, 8.332, 0.72], [5.821, 4.94, 7.497], [4.523, 3.733, 0.253], [7.504, 7.091, 4.226], [9.86, 7.231, 5.605], [1.641, 7.041, 3.54], [3.258, 6.167, 1.468], [8.718, 2.782, 1.327], [5.196, 7.681, 5.418], [1.299, 4.199, 3.295], [4.337, 0.908, 2.02], [3.922, 4.006, 2.971], [5.523, 5.228, 4.867], [5.622, 6.891, 2.744]], "Si": [[0.429, 7.726, 8.751], [9.543, 6.729, 0.946], [9.992, 5.929, 6.605], [1.011, 1.08, 4.881], [10.232, 3.868, 4.292], [9.788, 8.811, 6.051], [5.847, 7.778, 9.946], [1.418, 10.077, 0.321], [3.153, 0.263, 2.914], [4.757, 4.771, 6.322], [5.922, 6.762, 4.366], [2.391, 5.467, 7.968]], "Ta": [[1.878, 10.044, 7.819], [0.665, 3.039, 7.23], [7.462, 8.012, 2.507], [4.957, 5.098, 1.357], [8.842, 1.813, 9.966], [7.516, 4.041, 7.95], [7.04, 9.722, 7.6], [0.731, 8.581, 3.151], [3.169, 2.593, 9.581]]}}, "run_times": ["a learned potential's quench at 7 K/ps in LAMMPS, 4 melts to a run, 4 runs (398 to 401 atoms): 2,857 to 3,459 s each on 4 vCPUs (AMD EPYC, Intel Xeon).", "a learned potential's quench of 6 small cells in LAMMPS (77 atoms): 323 s on 4 vCPUs (AMD EPYC).", "r²SCAN relaxation, 6 runs (77 to 82 atoms): 41 to 107 s each on 16 vCPUs (AMD EPYC, Intel Xeon).", "r²SCAN single point, 6 runs (77 to 82 atoms): 6 to 21 s each on 16 vCPUs (AMD EPYC, Intel Xeon).", "HSE06 single point, 6 runs (77 to 82 atoms): 13 to 45 s each on 16 vCPUs (AMD EPYC, Intel Xeon)."]}